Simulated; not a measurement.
{"property": "nucleation of a metal on a surface: a small cluster, flat against heaped", "metal": "Rh", "atoms": 3, "substrate": "bare θ-TaN(0001), ending in Ta", "series": ["Rh clusters on bare θ-TaN(0001), ending in Ta, by the number of atoms", "Clusters of 3 atoms on bare θ-TaN(0001), ending in Ta, by the metal", "Clusters of 3 Rh atoms, by the substrate"], "slab": "The slab was cut from the bulk crystal, with 7 atomic layers, and Ta outermost on both sides. The lowest 3 are held at the bulk's places. Its cell has 84 atoms. θ-TaN has the structure of WC, and isn't the usual hexagonal phase, ε. Barrier films are mostly cubic or amorphous.", "method": "Plane-wave PAW DFT, with a dipole correction, a 3×3 k-mesh and 0.15 eV of Gaussian smearing, from which the energies are extrapolated to none. PBEsol (cutoff 510 eV) chose the structures. r²SCAN+rVV10 (510 eV) and RPBE (510 eV) relaxed those again wherever they give a value, with no wider search. All are on r²SCAN+rVV10's lattice. In the DFT code each final energy had a search for lower electronic states with collinear spins, which doesn't try every magnetic order. There is no spin–orbit, zero-point or thermal term, and no vibrations were calculated. The free atom is in each method's lowest state, which needn't be the real atom's.", "search": "The learned potentials PET-MAD-S v1.6.0 and PET-OMat-S v1.0.0 (with D3) and a third one relaxed 370 random, grown and altered starts, and any that split or came within 4.3 Å of its periodic image was dropped. PBEsol at 450 eV on a 2×2 k-mesh shifted off Γ began to relax 10 of their low structures, and went on with 4, of which 1 had the full settings. A potential also chose some of the relaxations' steps, but every structure here ends on DFT's own forces (at most 0.06 eV/Å, or 0.08 in the other relaxed methods).", "definitions": "A cluster is heaped if an atom sits on top of others, or stands over 1.2 Å above one and clearly further from the slab, so an upright one counts. Any other is called flat, and can be tilted, puckered or even three-dimensional. Either may be a saddle. One under which a bond of the slab has parted counts apart, as reacted. Reactions, alloying and defects weren't searched for. But for their difference, the energies are of the lower of flat and heaped, and a positive binding is a gain.", "known_errors": "This method missed our own marks against measurements. In r²SCAN+rVV10, dimers' binding on metals had a median error of 47% (0.09 eV; always guessing the measured median gives 34%), too strong in 6 of 14, with the right sign in 10 of 11 changes over 0.1 eV. Lone atoms' binding, nearly all on metals, had a median error of 26% (0.53 eV; always guessing the measured median gives 15%), too strong in 21 of 26, with the right sign in 48 of 62 changes over 0.1 eV. Whether the flat cluster of six is the lower gave the observed wetting in 50 of 59 pairs, and wrongly said 'wets' in 9 and 'does not wet' in 0, while guessing that metals alone are wetted gets 50. No nitride, silica or passivated face was among these. A search of twice the effort from another seed, on 25 random pairs of this sort, ended over 0.1 eV lower for 8 of 129 structures and as much higher for 1 (by at most 1.2 eV, or 11% of that one's binding against free atoms). It found 6 forms that the first hadn't, and missed 3. With a denser mesh (and a metal one layer thicker) or a wider sheet, the binding per atom of 12 clusters of four against free atoms moved by at most 0.09 eV (2%). Heaped less flat moved by at most 0.11 eV (10% of its mean size), but for one case whose new search missed the lowest heap, by 2.0 eV.", "doubts": ["Some of these results are doubtful; see the notes after them."], "energies_eV": {"binding per atom, against lone adatoms": {"PBEsol": -0.02, "r²SCAN+rVV10": -0.04, "RPBE": -0.11}, "binding of the last atom, against a lone adatom": {"PBEsol": 0.04, "r²SCAN+rVV10": 0.02, "RPBE": -0.11}, "energy per atom over the bulk metal": {"PBEsol": -0.84, "r²SCAN+rVV10": -0.92, "RPBE": -1.11}, "binding per atom, against free atoms": {"PBEsol": 7.51, "r²SCAN+rVV10": 6.71, "RPBE": 6.09}}, "agreement_on_the_sign": {"binding per atom, against lone adatoms": "too close to tell, as a value is within 0.04 eV of zero"}, "forms_not_found": {"heaped": "Of the heaped structures that PBEsol followed, 2 became flat."}, "structures_in_PBEsol": {"surface_cell_ang": [[10.15, 0.0], [-5.07, 8.79]], "flat": {"shape": "a line", "raised_atoms": 0, "distances_between_neighbours_ang": [2.89, 2.89], "each_atom's_nearest_in_the_slab_ang": ["Ta 2.46, Ta 2.54, Ta 2.55", "Ta 2.48, Ta 2.56, Ta 2.56", "Ta 2.46, Ta 2.54, Ta 2.55"], "heights_over_the_clean_slab's_highest_atom_but_H_ang": [1.87, 1.89, 1.87], "largest_move_of_a_slab_atom_but_H_ang": 0.05, "bader_charge_e": -2.3, "atoms'_Hirshfeld_moments_muB": [0.0, 0.0, 0.0], "moment_of_the_cell_muB": 0.0, "work_function_eV": 4.3, "binding_within_the_cluster_lifted_off_and_frozen_eV": 3.88, "binding_of_that_frozen_cluster_to_the_slab_eV": 18.66, "distance_to_its_periodic_image_ang": 5.9, "atoms_from_its_middle_ang": ["Rh 0.02 -2.89 -0.01", "Rh -0.03 0.00 0.01", "Rh 0.02 2.89 -0.01"], "nearest_slab_atoms_ang": ["Ta 1.64 2.92 -1.86", "Ta 1.64 -2.92 -1.86", "Ta 1.62 0.00 -1.83", "Ta -0.97 1.46 -1.87", "Ta -0.97 -1.46 -1.87", "Ta -0.92 -4.38 -1.85", "Ta -0.92 4.39 -1.85", "N -0.08 -2.93 -3.33", "N -0.08 2.94 -3.33", "N -0.09 0.00 -3.33"]}}, "lone_adatom": {"binding_against_the_free_atom_eV": {"PBEsol": 7.53, "r²SCAN+rVV10": 6.75, "RPBE": 6.2}, "in_PBEsol": {"each_atom's_nearest_in_the_slab_ang": ["Ta 2.50, Ta 2.51, Ta 2.51"], "heights_over_the_clean_slab's_highest_atom_but_H_ang": [1.85], "largest_move_of_a_slab_atom_but_H_ang": 0.03, "bader_charge_e": -0.83, "atoms'_Hirshfeld_moments_muB": [0.0], "moment_of_the_cell_muB": 0.0, "work_function_eV": 4.67}}, "free_atom's_unpaired_electrons": {"PBEsol": 3.0, "r²SCAN+rVV10": 3.0, "RPBE": 3.0}, "bulk_metal_cohesive_energy_eV": {"PBEsol": 6.67, "r²SCAN+rVV10": 5.79, "RPBE": 4.99}, "clean_slab_in_PBEsol": {"work_function_eV": 5.13}, "other_runs": "Those of the lone adatom, the clean slab and the other references are in this pair's record of two atoms, and each smaller cluster's in its own.", "notes_on_the_results": {"doubts": ["The program questioned the state or energy of the flat cluster of 2 in r²SCAN+rVV10 (unconfirmed_state), the flat cluster in r²SCAN+rVV10 (unconfirmed_state) and the clean slab in r²SCAN+rVV10 (lower_energy_magnetic_state, unconfirmed_state).", "The clean slab is magnetic in r²SCAN+rVV10, which may be an artefact, and the energies there include whatever of that magnetism the metal quenches."]}, "run_times": ["relaxations with a learned potential, and not DFT, 3 runs (87 atoms): 1 to 16 s each on one shared H100.", "search for a cluster's structures on the learned potential PET-MAD-S v1.6.0 (87 atoms): 493 s on 8 vCPUs (AMD EPYC).", "search for a cluster's structures on the learned potential PET-OMat-S v1.0.0 (87 atoms): 206 s on 8 vCPUs (Intel Xeon).", "PBEsol points of a first look at a cluster, in the DFT code, 4 runs (87 atoms): 209 to 371 s each on 8 vCPUs (AMD EPYC).", "PBEsol points of a first look at a cluster (first steps chosen on PET-MAD-S v1.6.0, corrected to them), in the DFT code, 2 runs (87 atoms): 218 to 311 s each on 8 vCPUs (AMD EPYC).", "PBEsol points of a first look at a cluster (first steps chosen on PET-OMat-S v1.0.0, corrected to them), in the DFT code, 4 runs (87 atoms): 297 to 579 s each on 8 vCPUs (AMD EPYC, Intel Xeon).", "PBEsol points that relax a cluster (first steps chosen on PET-OMat-S v1.0.0, corrected to them), in the DFT code, 2 runs (87 atoms): 861 to 1,081 s each on 8 vCPUs (AMD EPYC).", "PBEsol points that relax a cluster, with the search for lower states, in the DFT code (87 atoms): 592 s on 16 vCPUs (AMD EPYC).", "r²SCAN+rVV10 points that relax a cluster, with the search for lower states, in the DFT code (87 atoms): 4,554 s on 16 vCPUs (AMD EPYC).", "RPBE points that relax a cluster, with the search for lower states, in the DFT code (87 atoms): 812 s on 16 vCPUs (AMD EPYC).", "PBEsol single points of a cluster lifted off its slab, with the search for lower states, in the DFT code (3 atoms): 86 s on 8 vCPUs (AMD EPYC)."]}